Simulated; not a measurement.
{"material": "P6₃/mmc Zr(0001) on P2₁2₁2₁ As₂O₅(101)", "family": "metals on semiconductors and insulators", "design": {"substrate": "As2O5", "film": "Zr", "fit": 1}, "method": "One abrupt interface between two stoichiometric slabs in vacuum, at 0 K, with the film strained to the substrate. Indices are on the axes of each space group's standard setting. Each crystal was relaxed beforehand in r²SCAN+rVV10 in VASP. The learned potential PET-MAD ranked its faces and endings, and with D3 chose the arrangement, and but for magnetic metals and some other magnets set the film's thinning and inner displacements and each slab's far face, which DFT holds as they are. r²SCAN+rVV10 in our DFT code (PAW, 480 eV, dipole correction) relaxed up to 6 Å on each side of the interface, and the same atoms of each slab alone, for up to three pairs of endings. The values are those of the pair with the highest work of separation less the cost of its two cuts, which is the potential's less what the bare slabs gain in DFT. Band edges are those of the unstrained bulk crystals in HSE06, plus any spin–orbit shift from r²SCAN in VASP, lined up by the atoms' potentials in each slab's middle, and followed to the interface along any field there.", "check_against_measurements": {"summary": "The barriers were compared with published measurements on 249 pairs, whatever face was measured and with a pair's two barriers related by its measured gap, and were 0.45 eV off for electrons and 0.53 for holes (root mean square), with the largest misses on wide gaps. Their differences between two substrates under one metal beat predicting none, though for electrons only narrowly without the gaps of over 5 eV, but those between two metals on one substrate didn't: they were 0.44 eV off against 0.38, though 70% of those measured at 0.2 eV or more had the right sign. The works were compared with those of 62 pairs, mostly from liquid drops on ceramics or glass and then raised by 28% (the median by which the solid metals' calculated surface energies exceed their liquids' measured surface tensions), and were 0.76 J/m² too high on average, most of all on nitrides, SiC and diamond, and their differences were worse than predicting none (1.04 against 0.54 J/m²). The dipole is unchecked. Where two metals' barriers were calculated to differ by 0.65 eV or more, the measured difference was typically a third of that, so a ranking of metals is the calculation's, and may not hold in real contacts. The 25 electron barriers that were calculated at 0.6 eV or less, with 1.5 eV or more for holes, were 0.5 eV too low on average. About a fifth of the library was added after this comparison: most of its magnets, ordered alloys and semimetals, every crystal of over 24 atoms, and those with Pr, Nd or a noble gas. Eleven electron barriers with those metals, seven of them Cr's, were then 0.77 eV off, or 0.43 without Cr on BN, which was 2.2 eV too low. Three more were stopped unfinished.", "properties": {"electron barrier": {"bar": "missed, with an error in a change of substrate of 0.63 eV, against a bar of 0.40 and 1.31 for predicting no change", "least_change_taken_as_resolved": "0.65 eV"}, "hole barrier": {"bar": "missed, with an error in a change of substrate of 0.80 eV, against a bar of 0.40 and 1.71 for predicting no change", "least_change_taken_as_resolved": "0.8 eV"}}, "failed": {"a barrier's change between two metals on one substrate": "an error of 0.44 eV, against a bar of 0.40 and 0.38 for predicting no change", "work of separation": "an error in a change of 1.04 J/m², against a bar of 0.45 and 0.54 for predicting no change"}}, "known_limit": "Against measurements of liquid metals on crystals with a gap, this method's works of separation did worse than predicting no change. They are those of ideal, clean faces, and can be many times the measured ones, above all on diamond, SiC and nitrides.", "warnings": ["Only those faces of As₂O₅ that have small cells were tried, so it may have one of lower energy.", "Nothing tests how far the two crystals would react in time, or whether this interface could be grown. Other faces, endings or oxygen contents can give very different values."], "caution": "Some of these results are doubtful; see the notes after them.", "substrate": {"formula": "As2O5", "space_group": "P2_12_12_1", "lattice_lengths_A": [4.635, 8.477, 8.655], "face": "(101)", "cells_in_the_ending": 1, "outer_planes_before_relaxing": "As, O₃ at 0.6 Å, AsO₄ at 1.2 Å, AsO₂ at 1.5 Å (the cut goes through a plane of As₂, and leaves it partly filled, with As)", "on_the_relaxed_bare_face": "each element's outermost atom lies at a depth of 0.0 Å for As and 0.3 Å for O", "hse06_gap_eV": 3.79, "r2scan_rvv10_gap_without_spin_orbit_coupling_eV": 2.52, "spin_orbit_coupling_included": true, "bare_ionisation_energy_eV": 9.19, "bare_electron_affinity_eV": 5.4}, "film": {"formula": "Zr", "space_group": "P6_3/mmc", "lattice_lengths_A": [3.236, 3.236, 5.14], "face": "(0001)", "cells_in_the_ending": 1, "outer_planes_before_relaxing": "Zr, Zr at 2.6 Å", "note": "The lattice lengths are the unstrained crystal's, and the bare levels the strained film's.", "bare_work_function_eV": 4.38}, "fit": "18 cells of Zr(0001) on 2 of As₂O₅(101), with [11-20] along [10-1], in 166.5 Å² and 370 atoms; the film is strained by +1.1% and +0.8% in the plane and −0.6% along its normal", "values": {"electron_barrier_eV": 0.47, "hole_barrier_eV": 3.32, "work_of_separation_J_per_m2": 7.0, "shortest_distance_across_A": 2.0, "interface_dipole_eV": -1.49}, "standard_errors": {}, "definitions": {"electron_barrier_eV": "The substrate's conduction edge less the Fermi level.", "hole_barrier_eV": "The Fermi level less the substrate's valence edge.", "work_of_separation_J_per_m2": "The energy to part the interface into two relaxed slabs, with the film still strained.", "shortest_distance_across_A": "The shortest distance between an atom of the substrate and one of the film.", "interface_dipole_eV": "How far joining raises the film's levels against the substrate's, from where a common vacuum level puts them."}, "search": ["the learned potential PET-MAD, with D3's dispersion, relaxed 32 placings, and has a work of separation of 6.57 J/m² for this one", "As₂O₅ ends, before relaxing and in one cell of its face, in As, O₃ at 0.6 Å, AsO₄ at 1.2 Å, AsO₂ at 1.5 Å (the cut goes through a plane of As₂, and leaves it partly filled, with As)", "Zr ends, before relaxing and in one cell of its face, in Zr, Zr at 2.6 Å"], "other_endings": [], "bonding": "shortest distance across 2.00 Å (Zr–O, the film's atom first); contacts within 1.17 times their covalent radii and 0.7 Å of both atoms' shortest: Zr–O 28.2 per nm² at 2.00–2.70 Å, Zr–As 2.4 per nm² at 2.59–2.74 Å", "structure": {"cell_A": [[0.0, 9.818, 0.0], [-16.954, 0.0, 0.0], [0.0, 0.0, 46.08]], "symbols": "As O O O O O As O O O O As O As As O As O O O O As O O O O O As As O O O O O As O O O O As O As As O As O O O O As O O O O O As As O O O O O As O O O O As O As As O As O O O O As O O O O O As As O O O O O As O O O O As O As As O As O O O O As O O O O O As As O O O O O As O O O O As O As As O As O O O O As O O O O O As As O O O O O As O O O O As O As As O As O O O O As O O O O O As As O O O O O As O O O O As O As As O As O O O O As O O O O O As As O O O O O As O O O O As O As As O As O O O O As O O O O O As As O O O O O As O O O O As O As As O As O O O O As O O O O O As As O O O O O As O O O O As O As As O As O O O O As O O O O O As Zr Zr Zr Zr Zr Zr Zr Zr Zr Zr Zr Zr Zr Zr Zr Zr Zr Zr Zr Zr Zr Zr Zr Zr Zr Zr Zr Zr Zr Zr Zr Zr Zr Zr Zr Zr Zr Zr Zr Zr Zr Zr Zr Zr Zr Zr Zr Zr Zr Zr Zr Zr Zr Zr Zr Zr Zr Zr Zr Zr Zr Zr Zr Zr Zr Zr Zr Zr Zr Zr Zr Zr Zr Zr Zr Zr Zr Zr Zr Zr Zr Zr Zr Zr Zr Zr Zr Zr Zr Zr", "substrate_atoms": 280, "positions_from_the_learned_potential_A": [[-7.07, 9.42, 6.9], [-6.66, 1.32, 7.21], [-3.2, 8.39, 7.24], [-0.84, 3.14, 7.32], [-4.24, 0.94, 7.98], [-0.03, 9.27, 7.98], [-5.54, 2.11, 8.33], [-5.95, 8.62, 8.03], [-6.58, 3.56, 8.24], [-2.08, 6.06, 8.3], [-3.52, 5.98, 8.41], [-4.25, 9.03, 8.26], [-4.14, 3.25, 8.36], [-8.32, 3.44, 8.53], [-3.87, 4.56, 9.42], [-8.42, 4.98, 9.32], [-0.25, 8.95, 9.64], [-8.37, 2.15, 9.71], [-5.76, 1.59, 9.95], [-2.38, 4.34, 10.15], [-1.86, 9.4, 9.88], [-1.33, 5.91, 10.0], [-4.3, 8.7, 9.96], [-0.08, 7.29, 9.96], [-5.17, 4.87, 10.42], [-7.53, 9.67, 10.58], [-2.63, 6.9, 10.75], [-7.23, 1.68, 11.01], [-2.94, 8.61, 11.17], [-6.94, 3.38, 11.55], [-3.35, 0.58, 11.59], [-0.87, 5.35, 11.66], [-4.28, 2.95, 11.99], [-0.22, 1.6, 12.08], [-5.53, 4.28, 12.21], [-6.17, 0.93, 12.32], [-6.58, 5.79, 12.27], [-1.56, 8.71, 12.33], [-4.21, 8.07, 12.38], [-4.52, 1.35, 12.52], [-4.06, 5.24, 12.75], [-8.2, 5.74, 12.79], [-3.96, 6.77, 13.47], [-8.29, 7.27, 13.51], [-0.28, 1.34, 13.74], [-8.44, 4.42, 13.84], [-5.79, 3.81, 13.93], [-2.33, 6.72, 13.97], [-1.91, 1.79, 13.98], [-1.29, 8.24, 14.05], [-4.42, 1.1, 14.18], [-0.04, 9.55, 14.27], [-5.16, 7.1, 14.59], [-7.55, 2.1, 14.65], [-2.68, 9.14, 14.72], [-7.19, 3.87, 15.05], [-2.95, 1.02, 15.29], [-6.92, 5.55, 15.62], [-3.31, 2.78, 15.7], [-0.92, 7.6, 15.75], [-4.28, 5.15, 16.08], [-0.18, 3.78, 16.16], [-5.53, 6.46, 16.29], [-6.15, 3.09, 16.36], [-6.56, 7.98, 16.38], [-1.56, 1.07, 16.42], [-4.2, 0.47, 16.5], [-4.52, 3.54, 16.6], [-4.06, 7.43, 16.84], [-8.2, 7.93, 16.88], [-3.96, 8.96, 17.55], [-8.29, 9.46, 17.59], [-0.28, 3.53, 17.83], [-8.44, 6.6, 17.93], [-5.79, 6.0, 18.01], [-2.33, 8.91, 18.06], [-1.91, 3.98, 18.07], [-1.29, 0.61, 18.14], [-4.42, 3.29, 18.27], [-0.04, 1.92, 18.35], [-5.16, 9.29, 18.68], [-7.55, 4.29, 18.73], [-2.68, 1.51, 18.81], [-7.19, 6.05, 19.14], [-2.95, 3.2, 19.38], [-6.92, 7.74, 19.71], [-3.31, 4.97, 19.79], [-0.92, 9.79, 19.84], [-4.28, 7.33, 20.16], [-0.18, 5.97, 20.25], [-5.53, 8.65, 20.38], [-6.15, 5.28, 20.45], [-6.56, 0.35, 20.46], [-1.56, 3.26, 20.5], [-4.2, 2.65, 20.59], [-4.52, 5.72, 20.69], [-4.06, 9.62, 20.93], [-8.2, 0.3, 20.96], [-3.96, 1.33, 21.64], [-8.29, 1.83, 21.68], [-0.23, 5.69, 21.88], [-8.42, 8.8, 22.04], [-5.75, 8.25, 22.12], [-2.34, 1.3, 22.22], [-1.84, 6.15, 22.1], [-1.29, 2.82, 22.19], [-4.36, 5.57, 22.37], [-16.94, 4.09, 22.39], [-5.12, 1.63, 22.86], [-7.49, 6.38, 22.74], [-2.64, 3.75, 22.88], [-7.14, 8.12, 23.19], [-2.84, 5.41, 23.42], [-6.9, 9.76, 23.95], [-3.12, 7.18, 23.91], [-0.9, 2.33, 23.94], [-4.23, 9.45, 24.42], [-0.19, 8.0, 24.24], [-5.48, 0.96, 24.49], [-6.04, 7.35, 24.48], [-6.23, 3.49, 25.5], [-1.16, 5.31, 24.37], [-3.95, 5.02, 24.8], [-4.43, 7.79, 24.73], [-3.54, 2.32, 25.18], [-7.8, 3.73, 25.99], [-4.2, 3.65, 25.87], [-8.01, 5.48, 26.1], [-0.1, 8.66, 25.86], [-7.99, 3.75, 27.87], [-5.48, 2.25, 28.21], [-2.49, 3.79, 28.25], [-1.89, 8.92, 26.1], [-1.13, 5.46, 26.16], [-4.29, 7.5, 26.37], [-16.81, 6.79, 26.61], [-5.46, 5.54, 27.91], [-8.2, 0.74, 28.37], [-2.35, 7.02, 28.28], [-2.82, 0.21, 27.31], [-15.55, 9.42, 6.9], [-15.14, 1.32, 7.21], [-11.68, 8.39, 7.24], [-9.32, 3.14, 7.32], [-12.72, 0.94, 7.98], [-8.51, 9.27, 7.98], [-14.01, 2.11, 8.33], [-14.43, 8.62, 8.03], [-15.06, 3.56, 8.24], [-10.56, 6.06, 8.3], [-11.99, 5.98, 8.41], [-12.73, 9.03, 8.26], [-12.61, 3.25, 8.36], [-16.8, 3.44, 8.53], [-12.35, 4.56, 9.42], [-16.89, 4.98, 9.32], [-8.73, 8.95, 9.64], [-16.85, 2.15, 9.71], [-14.23, 1.59, 9.95], [-10.85, 4.34, 10.15], [-10.34, 9.4, 9.88], [-9.81, 5.91, 10.0], [-12.78, 8.7, 9.96], [-8.56, 7.29, 9.96], [-13.65, 4.87, 10.42], [-16.01, 9.67, 10.58], [-11.11, 6.9, 10.75], [-15.7, 1.68, 11.01], [-11.42, 8.61, 11.17], [-15.41, 3.38, 11.55], [-11.83, 0.58, 11.59], [-9.35, 5.35, 11.66], [-12.76, 2.95, 11.99], [-8.7, 1.6, 12.08], [-14.01, 4.28, 12.21], [-14.65, 0.93, 12.32], [-15.05, 5.79, 12.27], [-10.04, 8.71, 12.33], [-12.69, 8.07, 12.38], [-13.0, 1.35, 12.52], [-12.53, 5.24, 12.75], [-16.67, 5.74, 12.79], [-12.44, 6.77, 13.47], [-16.77, 7.27, 13.51], [-8.76, 1.34, 13.74], [-16.92, 4.42, 13.84], [-14.27, 3.81, 13.93], [-10.8, 6.72, 13.97], [-10.39, 1.79, 13.98], [-9.77, 8.24, 14.05], [-12.9, 1.1, 14.18], [-8.52, 9.55, 14.27], [-13.64, 7.1, 14.59], [-16.03, 2.1, 14.65], [-11.16, 9.14, 14.72], [-15.66, 3.87, 15.05], [-11.42, 1.02, 15.29], [-15.4, 5.55, 15.62], [-11.79, 2.78, 15.7], [-9.4, 7.6, 15.75], [-12.75, 5.15, 16.08], [-8.66, 3.78, 16.16], [-14.01, 6.46, 16.29], [-14.63, 3.09, 16.36], [-15.04, 7.98, 16.38], [-10.03, 1.07, 16.42], [-12.68, 0.47, 16.5], [-13.0, 3.54, 16.6], [-12.53, 7.43, 16.84], [-16.67, 7.93, 16.88], [-12.44, 8.96, 17.55], [-16.77, 9.46, 17.59], [-8.76, 3.53, 17.83], [-16.92, 6.6, 17.93], [-14.27, 6.0, 18.01], [-10.8, 8.91, 18.06], [-10.39, 3.98, 18.07], [-9.77, 0.61, 18.14], [-12.9, 3.29, 18.27], [-8.52, 1.92, 18.35], [-13.64, 9.29, 18.68], [-16.03, 4.29, 18.73], [-11.16, 1.51, 18.81], [-15.66, 6.05, 19.14], [-11.42, 3.2, 19.38], [-15.4, 7.74, 19.71], [-11.79, 4.97, 19.79], [-9.4, 9.79, 19.84], [-12.75, 7.33, 20.16], [-8.66, 5.97, 20.25], [-14.01, 8.65, 20.38], [-14.63, 5.28, 20.45], [-15.04, 0.35, 20.46], [-10.03, 3.26, 20.5], [-12.68, 2.65, 20.59], [-13.0, 5.72, 20.69], [-12.53, 9.62, 20.93], [-16.67, 0.3, 20.96], [-12.44, 1.33, 21.64], [-16.77, 1.83, 21.68], [-8.74, 5.66, 21.89], [-16.92, 8.83, 22.02], [-14.23, 8.22, 22.15], [-10.77, 1.27, 22.2], [-10.34, 6.13, 22.26], [-9.8, 2.8, 22.12], [-12.84, 5.46, 22.36], [-8.57, 4.07, 22.53], [-13.45, 1.64, 22.97], [-15.93, 6.43, 22.71], [-11.12, 3.6, 23.01], [-15.7, 8.17, 23.18], [-11.43, 5.33, 23.51], [-15.35, 0.05, 24.03], [-11.75, 7.14, 24.0], [-8.99, 2.74, 25.52], [-12.7, 9.46, 24.58], [-8.48, 7.87, 24.38], [-13.98, 0.94, 24.67], [-14.66, 7.4, 24.51], [-15.13, 2.51, 24.68], [-10.22, 5.09, 24.84], [-12.77, 4.9, 24.68], [-13.05, 7.79, 24.84], [-12.8, 2.35, 25.52], [-16.9, 2.18, 25.29], [-13.83, 3.89, 25.53], [-16.85, 4.06, 26.29], [-8.32, 8.96, 25.77], [-16.87, 1.87, 28.09], [-14.21, 0.58, 26.55], [-11.93, 3.79, 27.81], [-10.02, 9.29, 25.85], [-9.79, 6.0, 26.28], [-12.98, 7.38, 26.49], [-8.23, 7.53, 27.99], [-14.33, 3.02, 28.39], [-16.81, 8.78, 28.31], [-12.08, 6.68, 29.1], [-11.04, 9.6, 27.39], [-12.97, 2.18, 39.18], [-12.02, 0.55, 36.77], [-12.96, 2.18, 34.17], [-12.3, 0.42, 31.32], [-12.86, 1.78, 27.66], [-10.14, 0.55, 39.18], [-9.2, 8.73, 36.77], [-10.13, 0.55, 34.17], [-9.26, 8.6, 31.6], [-9.97, 0.79, 29.45], [-12.97, 5.46, 39.18], [-12.02, 3.82, 36.77], [-12.96, 5.46, 34.17], [-11.96, 3.68, 31.64], [-13.23, 4.82, 29.09], [-10.14, 3.82, 39.18], [-9.2, 2.18, 36.77], [-10.13, 3.82, 34.17], [-9.18, 2.36, 31.72], [-10.1, 3.91, 28.67], [-7.31, 2.18, 39.18], [-6.37, 0.55, 36.77], [-7.31, 2.18, 34.17], [-6.43, 0.61, 31.75], [-7.25, 2.33, 29.28], [-4.49, 0.55, 39.18], [-3.55, 8.73, 36.77], [-4.48, 0.55, 34.17], [-3.58, 8.74, 31.66], [-4.61, 0.64, 29.23], [-12.97, 8.73, 39.18], [-12.02, 7.09, 36.77], [-12.96, 8.73, 34.17], [-12.07, 6.95, 31.32], [-13.17, 8.31, 28.32], [-10.14, 7.09, 39.18], [-9.2, 5.45, 36.77], [-10.13, 7.09, 34.17], [-9.18, 5.47, 31.44], [-10.11, 7.3, 28.83], [-7.31, 5.46, 39.18], [-6.37, 3.82, 36.77], [-7.31, 5.46, 34.17], [-6.35, 4.05, 31.57], [-7.35, 5.72, 28.65], [-4.49, 3.82, 39.18], [-3.55, 2.18, 36.77], [-4.48, 3.82, 34.17], [-3.6, 2.3, 31.64], [-4.5, 3.92, 28.76], [-1.66, 2.18, 39.18], [-0.72, 0.55, 36.77], [-1.66, 2.18, 34.17], [-0.75, 0.58, 31.72], [-1.76, 2.06, 29.05], [-15.79, 0.55, 39.18], [-14.85, 8.73, 36.77], [-15.79, 0.55, 34.17], [-14.79, 8.58, 31.55], [-15.8, 0.48, 29.13], [-7.31, 8.73, 39.18], [-6.37, 7.09, 36.77], [-7.31, 8.73, 34.17], [-6.32, 7.15, 31.51], [-7.31, 8.91, 29.21], [-4.49, 7.09, 39.18], [-3.55, 5.45, 36.77], [-4.48, 7.09, 34.17], [-3.61, 5.53, 31.62], [-4.37, 7.28, 28.31], [-1.66, 5.46, 39.18], [-0.72, 3.82, 36.77], [-1.66, 5.46, 34.17], [-0.64, 3.68, 31.63], [-1.72, 5.39, 29.38], [-15.79, 3.82, 39.18], [-14.85, 2.18, 36.77], [-15.79, 3.82, 34.17], [-14.76, 2.29, 31.62], [-16.16, 3.76, 28.34], [-1.66, 8.73, 39.18], [-0.72, 7.09, 36.77], [-1.66, 8.73, 34.17], [-0.65, 7.15, 31.71], [-1.64, 8.65, 29.3], [-15.79, 7.09, 39.18], [-14.85, 5.45, 36.77], [-15.79, 7.09, 34.17], [-15.0, 5.43, 31.53], [-15.99, 6.93, 28.66]], "relaxed_positions_A": [[-7.07, 9.42, 6.9], [-6.66, 1.32, 7.21], [-3.2, 8.39, 7.24], [-0.84, 3.14, 7.32], [-4.24, 0.94, 7.98], [-0.03, 9.27, 7.98], [-5.54, 2.11, 8.33], [-5.95, 8.62, 8.03], [-6.58, 3.56, 8.24], [-2.08, 6.06, 8.3], [-3.52, 5.98, 8.41], [-4.25, 9.03, 8.26], [-4.14, 3.25, 8.36], [-8.32, 3.44, 8.53], [-3.87, 4.56, 9.42], [-8.42, 4.98, 9.32], [-0.25, 8.95, 9.64], [-8.37, 2.15, 9.71], [-5.76, 1.59, 9.95], [-2.38, 4.34, 10.15], [-1.86, 9.4, 9.88], [-1.33, 5.91, 10.0], [-4.3, 8.7, 9.96], [-0.08, 7.29, 9.96], [-5.17, 4.87, 10.42], [-7.53, 9.67, 10.58], [-2.63, 6.9, 10.75], [-7.23, 1.68, 11.01], [-2.94, 8.61, 11.17], [-6.94, 3.38, 11.55], [-3.35, 0.58, 11.59], [-0.87, 5.35, 11.66], [-4.28, 2.95, 11.99], [-0.22, 1.6, 12.08], [-5.53, 4.28, 12.21], [-6.17, 0.93, 12.32], [-6.58, 5.79, 12.27], [-1.56, 8.71, 12.33], [-4.21, 8.07, 12.38], [-4.52, 1.35, 12.52], [-4.06, 5.24, 12.75], [-8.2, 5.74, 12.79], [-3.96, 6.77, 13.47], [-8.29, 7.27, 13.51], [-0.28, 1.34, 13.74], [-8.44, 4.42, 13.84], [-5.79, 3.81, 13.93], [-2.33, 6.72, 13.97], [-1.91, 1.79, 13.98], [-1.29, 8.24, 14.05], [-4.42, 1.1, 14.18], [-0.04, 9.55, 14.27], [-5.16, 7.1, 14.59], [-7.55, 2.1, 14.65], [-2.68, 9.14, 14.72], [-7.19, 3.87, 15.05], [-2.95, 1.02, 15.29], [-6.92, 5.55, 15.62], [-3.31, 2.78, 15.7], [-0.92, 7.6, 15.75], [-4.28, 5.15, 16.08], [-0.18, 3.78, 16.16], [-5.53, 6.46, 16.29], [-6.15, 3.09, 16.36], [-6.56, 7.98, 16.38], [-1.56, 1.07, 16.42], [-4.2, 0.47, 16.5], [-4.52, 3.54, 16.6], [-4.06, 7.43, 16.84], [-8.2, 7.93, 16.88], [-3.96, 8.96, 17.55], [-8.29, 9.46, 17.59], [-0.28, 3.53, 17.83], [-8.44, 6.6, 17.93], [-5.79, 6.0, 18.01], [-2.33, 8.91, 18.06], [-1.91, 3.98, 18.07], [-1.29, 0.61, 18.14], [-4.42, 3.29, 18.27], [-0.04, 1.92, 18.35], [-5.16, 9.29, 18.68], [-7.55, 4.29, 18.73], [-2.68, 1.51, 18.81], [-7.19, 6.05, 19.14], [-2.95, 3.2, 19.38], [-6.92, 7.74, 19.71], [-3.31, 4.97, 19.79], [-0.92, 9.79, 19.84], [-4.28, 7.33, 20.16], [-0.18, 5.97, 20.25], [-5.53, 8.65, 20.38], [-6.15, 5.28, 20.45], [-6.56, 0.35, 20.46], [-1.56, 3.26, 20.5], [-4.2, 2.65, 20.59], [-4.52, 5.72, 20.69], [-4.06, 9.62, 20.93], [-8.2, 0.3, 20.96], [-3.96, 1.33, 21.64], [-8.29, 1.83, 21.68], [-0.28, 5.74, 21.89], [-8.45, 8.71, 21.94], [-5.78, 8.3, 22.15], [-2.37, 1.35, 22.26], [-1.89, 6.24, 22.1], [-1.26, 2.86, 22.24], [-4.4, 5.58, 22.37], [-16.95, 4.14, 22.32], [-5.19, 1.59, 22.8], [-7.59, 6.49, 22.87], [-2.66, 3.81, 22.87], [-7.21, 8.15, 23.14], [-2.87, 5.49, 23.43], [-7.4, 9.69, 23.99], [-3.19, 7.29, 23.89], [-0.76, 2.46, 23.99], [-4.13, 9.64, 24.46], [-0.22, 8.1, 24.28], [-5.25, 1.24, 24.57], [-6.06, 7.56, 24.51], [-6.15, 3.74, 25.61], [-1.35, 5.45, 24.44], [-4.0, 5.08, 24.78], [-4.44, 7.97, 24.78], [-3.93, 2.36, 25.03], [-7.75, 3.9, 26.19], [-4.32, 3.82, 25.93], [-7.98, 5.63, 26.27], [0.04, 8.67, 25.92], [-7.79, 3.9, 28.01], [-5.23, 2.46, 28.3], [-2.33, 4.09, 28.42], [-1.7, 9.09, 26.17], [-1.24, 5.69, 26.2], [-4.28, 7.7, 26.42], [-16.91, 6.94, 26.58], [-5.2, 5.65, 28.04], [-7.86, 0.85, 28.45], [-2.19, 7.22, 28.55], [-2.46, 0.36, 27.44], [-15.55, 9.42, 6.9], [-15.14, 1.32, 7.21], [-11.68, 8.39, 7.24], [-9.32, 3.14, 7.32], [-12.72, 0.94, 7.98], [-8.51, 9.27, 7.98], [-14.01, 2.11, 8.33], [-14.43, 8.62, 8.03], [-15.06, 3.56, 8.24], [-10.56, 6.06, 8.3], [-11.99, 5.98, 8.41], [-12.73, 9.03, 8.26], [-12.61, 3.25, 8.36], [-16.8, 3.44, 8.53], [-12.35, 4.56, 9.42], [-16.89, 4.98, 9.32], [-8.73, 8.95, 9.64], [-16.85, 2.15, 9.71], [-14.23, 1.59, 9.95], [-10.85, 4.34, 10.15], [-10.34, 9.4, 9.88], [-9.81, 5.91, 10.0], [-12.78, 8.7, 9.96], [-8.56, 7.29, 9.96], [-13.65, 4.87, 10.42], [-16.01, 9.67, 10.58], [-11.11, 6.9, 10.75], [-15.7, 1.68, 11.01], [-11.42, 8.61, 11.17], [-15.41, 3.38, 11.55], [-11.83, 0.58, 11.59], [-9.35, 5.35, 11.66], [-12.76, 2.95, 11.99], [-8.7, 1.6, 12.08], [-14.01, 4.28, 12.21], [-14.65, 0.93, 12.32], [-15.05, 5.79, 12.27], [-10.04, 8.71, 12.33], [-12.69, 8.07, 12.38], [-13.0, 1.35, 12.52], [-12.53, 5.24, 12.75], [-16.67, 5.74, 12.79], [-12.44, 6.77, 13.47], [-16.77, 7.27, 13.51], [-8.76, 1.34, 13.74], [-16.92, 4.42, 13.84], [-14.27, 3.81, 13.93], [-10.8, 6.72, 13.97], [-10.39, 1.79, 13.98], [-9.77, 8.24, 14.05], [-12.9, 1.1, 14.18], [-8.52, 9.55, 14.27], [-13.64, 7.1, 14.59], [-16.03, 2.1, 14.65], [-11.16, 9.14, 14.72], [-15.66, 3.87, 15.05], [-11.42, 1.02, 15.29], [-15.4, 5.55, 15.62], [-11.79, 2.78, 15.7], [-9.4, 7.6, 15.75], [-12.75, 5.15, 16.08], [-8.66, 3.78, 16.16], [-14.01, 6.46, 16.29], [-14.63, 3.09, 16.36], [-15.04, 7.98, 16.38], [-10.03, 1.07, 16.42], [-12.68, 0.47, 16.5], [-13.0, 3.54, 16.6], [-12.53, 7.43, 16.84], [-16.67, 7.93, 16.88], [-12.44, 8.96, 17.55], [-16.77, 9.46, 17.59], [-8.76, 3.53, 17.83], [-16.92, 6.6, 17.93], [-14.27, 6.0, 18.01], [-10.8, 8.91, 18.06], [-10.39, 3.98, 18.07], [-9.77, 0.61, 18.14], [-12.9, 3.29, 18.27], [-8.52, 1.92, 18.35], [-13.64, 9.29, 18.68], [-16.03, 4.29, 18.73], [-11.16, 1.51, 18.81], [-15.66, 6.05, 19.14], [-11.42, 3.2, 19.38], [-15.4, 7.74, 19.71], [-11.79, 4.97, 19.79], [-9.4, 9.79, 19.84], [-12.75, 7.33, 20.16], [-8.66, 5.97, 20.25], [-14.01, 8.65, 20.38], [-14.63, 5.28, 20.45], [-15.04, 0.35, 20.46], [-10.03, 3.26, 20.5], [-12.68, 2.65, 20.59], [-13.0, 5.72, 20.69], [-12.53, 9.62, 20.93], [-16.67, 0.3, 20.96], [-12.44, 1.33, 21.64], [-16.77, 1.83, 21.68], [-8.76, 5.67, 21.9], [-16.96, 8.77, 21.94], [-14.31, 8.24, 22.12], [-10.89, 1.17, 22.2], [-10.37, 6.15, 22.21], [-9.76, 2.76, 22.34], [-12.95, 5.74, 22.38], [-8.28, 4.19, 22.39], [-13.59, 1.66, 22.84], [-16.01, 6.46, 22.76], [-11.5, 3.8, 23.23], [-15.75, 8.21, 23.18], [-11.52, 5.43, 23.51], [-15.47, 0.08, 23.77], [-11.68, 7.24, 24.06], [-8.77, 2.79, 25.65], [-12.83, 9.42, 24.51], [-8.64, 7.77, 24.88], [-14.06, 0.91, 24.4], [-14.72, 7.44, 24.54], [-15.15, 3.72, 24.53], [-10.05, 5.37, 24.71], [-12.91, 5.42, 24.95], [-13.09, 7.74, 24.89], [-13.05, 2.96, 26.19], [-16.52, 2.75, 25.19], [-14.01, 4.39, 25.8], [-17.01, 4.32, 26.47], [-8.29, 9.48, 25.61], [-16.55, 2.21, 28.11], [-13.88, 0.6, 27.85], [-11.63, 4.12, 28.29], [-9.91, 10.01, 25.41], [-9.55, 6.59, 25.81], [-13.07, 7.64, 26.58], [-7.99, 7.67, 28.13], [-14.12, 3.07, 29.12], [-16.52, 8.94, 28.48], [-11.85, 7.04, 29.29], [-10.8, 9.92, 27.22], [-12.65, 2.43, 39.33], [-11.71, 0.79, 36.91], [-12.64, 2.43, 34.31], [-11.85, 0.73, 31.65], [-12.49, 2.19, 27.94], [-9.82, 0.79, 39.33], [-8.88, 8.97, 36.91], [-9.82, 0.79, 34.31], [-8.96, 8.9, 31.79], [-9.69, 0.9, 29.42], [-12.65, 5.7, 39.33], [-11.71, 4.06, 36.91], [-12.64, 5.7, 34.31], [-11.6, 4.06, 31.91], [-12.95, 5.18, 29.44], [-9.82, 4.06, 39.33], [-8.88, 2.43, 36.91], [-9.82, 4.07, 34.31], [-8.91, 2.48, 31.87], [-9.8, 3.95, 29.17], [-7.0, 2.43, 39.33], [-6.06, 0.79, 36.91], [-6.99, 2.43, 34.31], [-6.07, 0.81, 31.91], [-6.99, 2.43, 29.44], [-4.17, 0.79, 39.33], [-3.23, 8.97, 36.91], [-4.17, 0.79, 34.31], [-3.37, 8.99, 31.83], [-4.32, 0.85, 29.21], [-12.65, 8.97, 39.33], [-11.71, 7.34, 36.91], [-12.64, 8.97, 34.31], [-11.85, 7.36, 31.48], [-12.85, 8.67, 28.35], [-9.82, 7.34, 39.33], [-8.88, 5.7, 36.91], [-9.82, 7.34, 34.31], [-8.82, 5.72, 31.56], [-9.83, 7.61, 29.08], [-7.0, 5.7, 39.33], [-6.06, 4.06, 36.91], [-6.99, 5.7, 34.31], [-6.04, 4.14, 31.81], [-7.13, 5.94, 28.67], [-4.17, 4.06, 39.33], [-3.23, 2.43, 36.91], [-4.17, 4.07, 34.31], [-3.23, 2.42, 31.75], [-4.24, 4.11, 29.03], [-1.35, 2.43, 39.33], [-0.4, 0.79, 36.91], [-1.34, 2.43, 34.31], [-0.35, 0.87, 31.87], [-1.39, 2.41, 29.12], [-15.47, 0.79, 39.33], [-14.53, 8.97, 36.91], [-15.47, 0.79, 34.31], [-14.54, 9.01, 31.73], [-15.48, 0.74, 29.05], [-7.0, 8.97, 39.33], [-6.06, 7.34, 36.91], [-6.99, 8.97, 34.31], [-5.95, 7.23, 31.6], [-6.97, 9.06, 29.39], [-4.17, 7.34, 39.33], [-3.23, 5.7, 36.91], [-4.17, 7.34, 34.31], [-3.22, 5.69, 31.84], [-4.17, 7.44, 28.42], [-1.35, 5.7, 39.33], [-0.4, 4.06, 36.91], [-1.34, 5.7, 34.31], [-0.3, 3.88, 31.77], [-1.37, 5.63, 29.57], [-15.47, 4.06, 39.33], [-14.53, 2.43, 36.91], [-15.47, 4.07, 34.31], [-14.3, 2.7, 31.31], [-15.81, 4.12, 28.33], [-1.35, 8.97, 39.33], [-0.4, 7.34, 36.91], [-1.34, 8.97, 34.31], [-0.35, 7.33, 31.94], [-1.36, 8.84, 29.57], [-15.47, 7.34, 39.33], [-14.53, 5.7, 36.91], [-15.47, 7.34, 34.31], [-14.66, 5.71, 31.85], [-15.67, 7.23, 29.28]], "largest_force_eV_per_A": 0.633}, "notes_on_the_results": {"warnings": ["As₂O₅'s bare levels, and so the dipole, are those of its partly filled plane, and may be far from a real surface's. So may the line-up, where the crystals hardly bond.", "The joined cell has rearranged, moving an atom of O in As₂O₅ by 3.4 Å and an atom of Zr in Zr by 1.3 Å, and another search could end elsewhere.", "The crystals have begun to react or mix, and the values include that. These atoms have lost at least half of their shortest bonds to their own crystal, and are bonded to the other: 15 O of As₂O₅ (from As to Zr) and 2 As of As₂O₅ (from O to Zr).", "Relaxation hadn't settled in the joined cell (0.63 eV/Å)."]}, "run_times": ["structure search with the learned potential PET-MAD and D3 (370 atoms): 1,795 s on 16 vCPUs (AMD EPYC).", "r²SCAN+rVV10 potentials and edges of a bulk crystal in our DFT code (28 atoms): 23 s on 16 vCPUs (Intel Xeon).", "HSE06 band edges of a bulk crystal in our DFT code (28 atoms): 14 s on 60 vCPUs (AMD EPYC).", "r²SCAN+rVV10 relaxation of a slab in our DFT code, 3 runs (280 to 370 atoms): 1,295 to 4,169 s each on 16 vCPUs (AMD EPYC).", "r²SCAN+rVV10 relaxation of a slab in our DFT code (370 atoms): 4,212 s on 60 vCPUs (Intel Xeon).", "r²SCAN+rVV10 single point of a slab in our DFT code (370 atoms): 1,328 s on 60 vCPUs (Intel Xeon).", "r²SCAN+rVV10 single point of a slab in our DFT code (280 atoms): 405 s on 16 vCPUs (AMD EPYC).", "r²SCAN+rVV10 relaxation of a slab in our DFT code (90 atoms): 379 s on 16 vCPUs (AMD EPYC).", "r²SCAN+rVV10 single point of a slab in our DFT code (90 atoms): 263 s on 16 vCPUs (AMD EPYC)."]}